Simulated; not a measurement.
{"series": "Thermal ALD on C54-TiSi₂(111) with Si2H6", "what_changes": "the metal's precursor", "about": "These values are gathered from the members' own records, and the series may have further members that aren't given here. A pair of members is compared in the methods that have both. The methods disagree on it if two put it in opposite orders, each by more than any stated margin, and it's otherwise too close to tell if one is within that margin. Signs are counted likewise. A percentage is null where the mean size is within the margin. Agreement between methods doesn't show that they're right.", "quantities": [{"quantity": "the lowest temperature at which the film grows, limited or not, in K", "methods_and_checks": ["Our own mean-field simulations of thermal ALD on one face of the film, every 25 °C from 50 to 650 °C, with rate constants from plane-wave DFT: rev-vdW-DF2's structures and vibrations, and each functional's single points. The model has only the film's own surface and buries free carbon only where a quantity says so, so it can miss the decomposition that ends a real window. It assumes that by-products never return, so that an uphill cycle can run, that a dose of Si or B limits itself, and that just one layer of a compound film can react in a cycle, and mixes freely. It also assumes that H and a co-reactant's own species don't crowd the precursor's, though in DFT's layers they do. Many windows rest on that, so a note gives rev-vdW-DF2's value with shared crowding where it differs. Each cycle has its own list of steps, whose choice can change a carbon-bearing precursor's growth hundreds of times, and decide whether there is any. A full layer can jam, since a step's products need their whole size in it, which can give a false lack of growth. Growth can be very sensitive to those sizes: making one residue 7% smaller cut one cycle's a hundredfold, and giving fragments that differ only in H their own sizes, in place of one, moved some onsets by over 200 K, in several functionals alike. Growth counts as the film's where it's near its composition, the precursor doesn't go on depositing with its residues, and no one foreign solid stays favoured, with over one atom a nm² of its foreign elements on the face, through all the doses (in unlimited growth, the precursor's) of the last cycle, or of most of the last ones where they swing. One usually is after some dose, so a real film may be impure. Growth doesn't count as self-limited where a longer dose of the precursor, or of a co-reactant with Al or Zn, was found to raise the deposit steeply, to several layers. All four functionals put every checked deposition from a halide, a carbonyl or RuO4 too far uphill, by about half of its enthalpy's mean size, so a lack of growth, or etching, may be false even where they agree. This model missed our pass mark against published processes (70% of each outcome right, and temperatures within 50 K, better than guessing their median and 75% in order). So did an earlier version, whose cases guided its changes. It ran at its own doses, on flat faces, and is fitted to no case, but wasn't built blind to any. Growth counted, self-limited or not, at any temperature that the paper tried, unless one foreign solid stayed favoured. The figures are rev-vdW-DF2's. Its new cases are too few for a pass. Of 6 processes that grew the metal, it grew it in 3, but all of those are just old cases with one more dose. In 6 that grew an oxide or a nitride, it grew no metal, but nothing else either. For 7 precursors, its temperatures of decomposition were a mean 219 K from the published ones (42% of the absolute temperature; +162 K with its sign), or 120 K (23%; +40 K) if their carbon can become graphite, against 85 K for guessing their median. Many of the published ones are only upper bounds, and one is disputed. On the old cases, which are no test of the changes, it grew the metal in 19 of the 24 that did (RPBE in 4, and rev-vdW-DF2 in 2 if every adsorbate crowds every other), and wrongly in 3 of the 11 that didn't. It was off by 78 K (16%; +58 K) in 18 lowest reported temperatures of growth, against 47 K for guessing, and by 267 K (50%; +255 K) in 8 of decomposition, or 126 K (24%; +37 K) with graphite, against 86 K. Temperatures outside 50 to 650 °C count as those ends, and without graphite 9 of the 15 precursors didn't decompose below 650 °C. Most of the processes that grew the metal burn the ligands of Ru, Rh or Ir, and none confirms the model's growth from a chloride, or of a silicide or an aluminide. The model also missed our pass mark on published processes for Co, Cu, Ni, Pt, W and four nitrides, with no silicide or aluminide among them. They were listed beforehand, but the model was then changed after runs on closely related cycles, and a few weren't calculated. In rev-vdW-DF2 it grew the metal in 13 of 15 that did (7 if every adsorbate crowds every other, and 4 in RPBE), though two of those were only a Cu precursor's own decomposition. The count stayed at 13 until more of nitrogen's steps were added, which made it 14, but that came after these results had been seen, so the gain is no test. It grew the metal in just 2 of 12 more that had been set aside as poorer tests. It grew a conducting nitride in 2 of 10 that did, and only from 450 °C. Of 28 that gave an oxide, another nitride or nothing, it wrongly grew the conductor in 11 (4 with that crowding), and nothing in 14. With O₂ or O₃ as the only co-reactant, all 12 processes of Co, Cu, Ni and W really gave oxides, but it gave the metal in 7. It was off by a mean 122 K (23% of the absolute temperature; +89 K with its sign) in 11 lowest reported temperatures of growth, most of all on the nitrides, against 79 K for guessing their median. In 11 temperatures of decomposition, many only bounds and none on Cu or Ni, it was off by 264 K (51%; +264 K), or 135 K (26%; +84 K) with graphite, against 66 K. Those figures count as 650 °C the 2 that didn't grow below that, and the 7 that didn't decompose (1 with graphite)."], "members": [{"member": "Ti(C6H6)2", "note": "None up to 923 K in rev-vdW-DF2, r²SCAN+rVV10, optB88-vdW and RPBE. The precursor's carbon has no sink in the model's main runs, so any that stays shuts the face, and limits the growth by assumption. A lack of deposition by the precursor alone, or a window's upper end, is therefore no sign that it's stable. In the other limit, if its carbon can also become graphite with no barrier, which may be too easy, the precursor alone first goes on depositing at 425 °C in rev-vdW-DF2. Near or below the simulated amounts of Si*, DFT's layers rebuild the face or react, so their saturation is unsure, and a real face may go on reacting."}, {"member": "Ti(CH3)2Cp2", "note": "None up to 923 K in rev-vdW-DF2, r²SCAN+rVV10, optB88-vdW and RPBE. The precursor's carbon has no sink in the model's main runs, so any that stays shuts the face, and limits the growth by assumption. A lack of deposition by the precursor alone, or a window's upper end, is therefore no sign that it's stable. In the other limit, if its carbon can also become graphite with no barrier, which may be too easy, the precursor alone first goes on depositing at 475 °C in rev-vdW-DF2. Near or below the simulated amounts of Si*, DFT's layers rebuild the face or react, so their saturation is unsure, and a real face may go on reacting."}, {"member": "Ti(CH3)Cl3", "note": "None up to 923 K in rev-vdW-DF2, r²SCAN+rVV10, optB88-vdW and RPBE. The precursor's carbon has no sink in the model's main runs, so any that stays shuts the face, and limits the growth by assumption. A lack of deposition by the precursor alone, or a window's upper end, is therefore no sign that it's stable. In the other limit, if its carbon can also become graphite with no barrier, which may be too easy, the precursor alone first goes on depositing at 200 °C in rev-vdW-DF2. Near or below the simulated amounts of C* and Si*, DFT's layers rebuild the face or react, so their saturation is unsure, and a real face may go on reacting."}, {"member": "Ti(CH3CH(CH3)O)4", "note": "None up to 923 K in rev-vdW-DF2, r²SCAN+rVV10, optB88-vdW and RPBE. The precursor's carbon has no sink in the model's main runs, so any that stays shuts the face, and limits the growth by assumption. A lack of deposition by the precursor alone, or a window's upper end, is therefore no sign that it's stable. In the other limit, if its carbon can also become graphite with no barrier, which may be too easy, the precursor alone first goes on depositing at 650 °C in rev-vdW-DF2. Near or below the simulated amounts of O* and Si*, DFT's layers rebuild the face or react, so their saturation is unsure, and a real face may go on reacting."}, {"member": "Ti(N(CH3)2)2Cl2", "note": "None up to 923 K in rev-vdW-DF2, r²SCAN+rVV10, optB88-vdW and RPBE. Any metal from the precursor by itself grows at this compound face's rates, though it would soon cover the face, so such growth may be false. The precursor's carbon has no sink in the model's main runs, so any that stays shuts the face, and limits the growth by assumption. A lack of deposition by the precursor alone, or a window's upper end, is therefore no sign that it's stable. Near or below the simulated amounts of C* and Si*, DFT's layers rebuild the face or react, so their saturation is unsure, and a real face may go on reacting."}, {"member": "Ti(N(CH3)2)3Cp", "note": "None up to 923 K in rev-vdW-DF2, r²SCAN+rVV10, optB88-vdW and RPBE. The precursor's carbon has no sink in the model's main runs, so any that stays shuts the face, and limits the growth by assumption. A lack of deposition by the precursor alone, or a window's upper end, is therefore no sign that it's stable. In the other limit, if its carbon can also become graphite with no barrier, which may be too easy, the precursor alone first goes on depositing at 575 °C in rev-vdW-DF2. Near or below the simulated amounts of Si*, DFT's layers rebuild the face or react, so their saturation is unsure, and a real face may go on reacting."}, {"member": "Ti(N(CH3)2)4", "note": "None up to 923 K in rev-vdW-DF2, r²SCAN+rVV10, optB88-vdW and RPBE. Any metal from the precursor by itself grows at this compound face's rates, though it would soon cover the face, so such growth may be false. The precursor's carbon has no sink in the model's main runs, so any that stays shuts the face, and limits the growth by assumption. A lack of deposition by the precursor alone, or a window's upper end, is therefore no sign that it's stable. In the other limit, if its carbon can also become graphite with no barrier, which may be too easy, the precursor alone first goes on depositing at 150 °C in rev-vdW-DF2. Near or below the simulated amounts of C* and Si*, DFT's layers rebuild the face or react, so their saturation is unsure, and a real face may go on reacting."}, {"member": "TiBr4", "note": "None up to 923 K in r²SCAN+rVV10, optB88-vdW and RPBE. With shared crowding, none. Up to 400 °C the film is etched as TiBr3 in only some functionals (400 °C in r²SCAN+rVV10), so that may be their error. Near or below the simulated amounts of Si*, DFT's layers rebuild the face or react, so their saturation is unsure, and a real face may go on reacting.", "rev-vdW-DF2": 598.0}, {"member": "TiCl4", "note": "None up to 923 K in r²SCAN+rVV10, optB88-vdW and RPBE. With shared crowding, none. Up to 400 °C the film is etched as TiCl3 in only some functionals (400 °C in r²SCAN+rVV10), so that may be their error. Near or below the simulated amounts of Si*, DFT's layers rebuild the face or react, so their saturation is unsure, and a real face may go on reacting.", "rev-vdW-DF2": 598.0}, {"member": "TiCpCl3", "note": "None up to 923 K in rev-vdW-DF2, r²SCAN+rVV10, optB88-vdW and RPBE. The precursor's carbon has no sink in the model's main runs, so any that stays shuts the face, and limits the growth by assumption. A lack of deposition by the precursor alone, or a window's upper end, is therefore no sign that it's stable. In the other limit, if its carbon can also become graphite with no barrier, which may be too easy, the precursor alone first goes on depositing at 475 °C in rev-vdW-DF2. Near or below the simulated amounts of Si*, DFT's layers rebuild the face or react, so their saturation is unsure, and a real face may go on reacting."}, {"member": "TiF4", "note": "None up to 923 K in RPBE. With shared crowding, none. TiF3 leaves as fast as its vapour pressure in the model allows at 375 to 425 °C in r²SCAN+rVV10; 325 to 350 °C in optB88-vdW. That rate is an upper bound, and the pressure can be several powers of ten off, so any etching, onset or end of growth there is unsure. In rev-vdW-DF2 at 350 to 400 °C a dose converts or removes nearly all of the main solid in the one layer within reach, so with a deeper reach it might go on. Near or below the simulated amounts of Si*, DFT's layers rebuild the face or react, so their saturation is unsure, and a real face may go on reacting.", "rev-vdW-DF2": 548.0}, {"member": "TiI4", "note": "None up to 923 K in r²SCAN+rVV10 and RPBE. With shared crowding, none. Near or below the simulated amounts of Si*, DFT's layers rebuild the face or react, so their saturation is unsure, and a real face may go on reacting.", "rev-vdW-DF2": 573.0, "optB88-vdW": 623.0}]}, {"quantity": "the lowest temperature at which the precursor by itself goes on depositing its metal, or a carbide, nitride, oxide or phosphide of it, in K", "methods_and_checks": ["Our own mean-field simulations of thermal ALD on one face of the film, every 25 °C from 50 to 650 °C, with rate constants from plane-wave DFT: rev-vdW-DF2's structures and vibrations, and each functional's single points. The model has only the film's own surface and buries free carbon only where a quantity says so, so it can miss the decomposition that ends a real window. It assumes that by-products never return, so that an uphill cycle can run, that a dose of Si or B limits itself, and that just one layer of a compound film can react in a cycle, and mixes freely. It also assumes that H and a co-reactant's own species don't crowd the precursor's, though in DFT's layers they do. Many windows rest on that, so a note gives rev-vdW-DF2's value with shared crowding where it differs. Each cycle has its own list of steps, whose choice can change a carbon-bearing precursor's growth hundreds of times, and decide whether there is any. A full layer can jam, since a step's products need their whole size in it, which can give a false lack of growth. Growth can be very sensitive to those sizes: making one residue 7% smaller cut one cycle's a hundredfold, and giving fragments that differ only in H their own sizes, in place of one, moved some onsets by over 200 K, in several functionals alike. Growth counts as the film's where it's near its composition, the precursor doesn't go on depositing with its residues, and no one foreign solid stays favoured, with over one atom a nm² of its foreign elements on the face, through all the doses (in unlimited growth, the precursor's) of the last cycle, or of most of the last ones where they swing. One usually is after some dose, so a real film may be impure. Growth doesn't count as self-limited where a longer dose of the precursor, or of a co-reactant with Al or Zn, was found to raise the deposit steeply, to several layers. All four functionals put every checked deposition from a halide, a carbonyl or RuO4 too far uphill, by about half of its enthalpy's mean size, so a lack of growth, or etching, may be false even where they agree. This model missed our pass mark against published processes (70% of each outcome right, and temperatures within 50 K, better than guessing their median and 75% in order). So did an earlier version, whose cases guided its changes. It ran at its own doses, on flat faces, and is fitted to no case, but wasn't built blind to any. Growth counted, self-limited or not, at any temperature that the paper tried, unless one foreign solid stayed favoured. The figures are rev-vdW-DF2's. Its new cases are too few for a pass. Of 6 processes that grew the metal, it grew it in 3, but all of those are just old cases with one more dose. In 6 that grew an oxide or a nitride, it grew no metal, but nothing else either. For 7 precursors, its temperatures of decomposition were a mean 219 K from the published ones (42% of the absolute temperature; +162 K with its sign), or 120 K (23%; +40 K) if their carbon can become graphite, against 85 K for guessing their median. Many of the published ones are only upper bounds, and one is disputed. On the old cases, which are no test of the changes, it grew the metal in 19 of the 24 that did (RPBE in 4, and rev-vdW-DF2 in 2 if every adsorbate crowds every other), and wrongly in 3 of the 11 that didn't. It was off by 78 K (16%; +58 K) in 18 lowest reported temperatures of growth, against 47 K for guessing, and by 267 K (50%; +255 K) in 8 of decomposition, or 126 K (24%; +37 K) with graphite, against 86 K. Temperatures outside 50 to 650 °C count as those ends, and without graphite 9 of the 15 precursors didn't decompose below 650 °C. Most of the processes that grew the metal burn the ligands of Ru, Rh or Ir, and none confirms the model's growth from a chloride, or of a silicide or an aluminide. The model also missed our pass mark on published processes for Co, Cu, Ni, Pt, W and four nitrides, with no silicide or aluminide among them. They were listed beforehand, but the model was then changed after runs on closely related cycles, and a few weren't calculated. In rev-vdW-DF2 it grew the metal in 13 of 15 that did (7 if every adsorbate crowds every other, and 4 in RPBE), though two of those were only a Cu precursor's own decomposition. The count stayed at 13 until more of nitrogen's steps were added, which made it 14, but that came after these results had been seen, so the gain is no test. It grew the metal in just 2 of 12 more that had been set aside as poorer tests. It grew a conducting nitride in 2 of 10 that did, and only from 450 °C. Of 28 that gave an oxide, another nitride or nothing, it wrongly grew the conductor in 11 (4 with that crowding), and nothing in 14. With O₂ or O₃ as the only co-reactant, all 12 processes of Co, Cu, Ni and W really gave oxides, but it gave the metal in 7. It was off by a mean 122 K (23% of the absolute temperature; +89 K with its sign) in 11 lowest reported temperatures of growth, most of all on the nitrides, against 79 K for guessing their median. In 11 temperatures of decomposition, many only bounds and none on Cu or Ni, it was off by 264 K (51%; +264 K), or 135 K (26%; +84 K) with graphite, against 66 K. Those figures count as 650 °C the 2 that didn't grow below that, and the 7 that didn't decompose (1 with graphite)."], "members": [{"member": "Ti(C6H6)2", "note": "No temperature can be given in rev-vdW-DF2, r²SCAN+rVV10, optB88-vdW and RPBE. The precursor's carbon has no sink in the model's main runs, so any that stays shuts the face, and limits the growth by assumption. A lack of deposition by the precursor alone, or a window's upper end, is therefore no sign that it's stable. In the other limit, if its carbon can also become graphite with no barrier, which may be too easy, the precursor alone first goes on depositing at 425 °C in rev-vdW-DF2."}, {"member": "Ti(CH3)2Cp2", "note": "No temperature can be given in rev-vdW-DF2, r²SCAN+rVV10, optB88-vdW and RPBE. The precursor's carbon has no sink in the model's main runs, so any that stays shuts the face, and limits the growth by assumption. A lack of deposition by the precursor alone, or a window's upper end, is therefore no sign that it's stable. In the other limit, if its carbon can also become graphite with no barrier, which may be too easy, the precursor alone first goes on depositing at 475 °C in rev-vdW-DF2."}, {"member": "Ti(CH3)Cl3", "note": "No temperature can be given in rev-vdW-DF2, r²SCAN+rVV10, optB88-vdW and RPBE. The precursor's carbon has no sink in the model's main runs, so any that stays shuts the face, and limits the growth by assumption. A lack of deposition by the precursor alone, or a window's upper end, is therefore no sign that it's stable. In the other limit, if its carbon can also become graphite with no barrier, which may be too easy, the precursor alone first goes on depositing at 200 °C in rev-vdW-DF2. Near or below the simulated amounts of C*, DFT's layers rebuild the face or react, so their saturation is unsure, and a real face may go on reacting."}, {"member": "Ti(CH3CH(CH3)O)4", "note": "No temperature can be given in rev-vdW-DF2, r²SCAN+rVV10, optB88-vdW and RPBE. The precursor's carbon has no sink in the model's main runs, so any that stays shuts the face, and limits the growth by assumption. A lack of deposition by the precursor alone, or a window's upper end, is therefore no sign that it's stable. In the other limit, if its carbon can also become graphite with no barrier, which may be too easy, the precursor alone first goes on depositing at 650 °C in rev-vdW-DF2. Near or below the simulated amounts of O*, DFT's layers rebuild the face or react, so their saturation is unsure, and a real face may go on reacting."}, {"member": "Ti(N(CH3)2)2Cl2", "note": "No temperature can be given in RPBE. Any metal from the precursor by itself grows at this compound face's rates, though it would soon cover the face, so such growth may be false. The precursor's carbon has no sink in the model's main runs, so any that stays shuts the face, and limits the growth by assumption. A lack of deposition by the precursor alone, or a window's upper end, is therefore no sign that it's stable. Near or below the simulated amounts of C*, DFT's layers rebuild the face or react, so their saturation is unsure, and a real face may go on reacting.", "r²SCAN+rVV10": 573.0, "optB88-vdW": 548.0}, {"member": "Ti(N(CH3)2)3Cp", "note": "No temperature can be given in rev-vdW-DF2, r²SCAN+rVV10, optB88-vdW and RPBE. The precursor's carbon has no sink in the model's main runs, so any that stays shuts the face, and limits the growth by assumption. A lack of deposition by the precursor alone, or a window's upper end, is therefore no sign that it's stable. In the other limit, if its carbon can also become graphite with no barrier, which may be too easy, the precursor alone first goes on depositing at 575 °C in rev-vdW-DF2."}, {"member": "Ti(N(CH3)2)4", "note": "No temperature can be given in RPBE. With shared crowding, 448 K. Any metal from the precursor by itself grows at this compound face's rates, though it would soon cover the face, so such growth may be false. The precursor's carbon has no sink in the model's main runs, so any that stays shuts the face, and limits the growth by assumption. A lack of deposition by the precursor alone, or a window's upper end, is therefore no sign that it's stable. In the other limit, if its carbon can also become graphite with no barrier, which may be too easy, the precursor alone first goes on depositing at 150 °C in rev-vdW-DF2. Near or below the simulated amounts of C*, DFT's layers rebuild the face or react, so their saturation is unsure, and a real face may go on reacting."}, {"member": "TiBr4", "note": "None up to 923 K in rev-vdW-DF2, r²SCAN+rVV10, optB88-vdW and RPBE."}, {"member": "TiCl4", "note": "None up to 923 K in rev-vdW-DF2, r²SCAN+rVV10, optB88-vdW and RPBE."}, {"member": "TiCpCl3", "note": "No temperature can be given in rev-vdW-DF2, r²SCAN+rVV10, optB88-vdW and RPBE. The precursor's carbon has no sink in the model's main runs, so any that stays shuts the face, and limits the growth by assumption. A lack of deposition by the precursor alone, or a window's upper end, is therefore no sign that it's stable. In the other limit, if its carbon can also become graphite with no barrier, which may be too easy, the precursor alone first goes on depositing at 475 °C in rev-vdW-DF2."}, {"member": "TiF4", "note": "None up to 923 K in rev-vdW-DF2, r²SCAN+rVV10, optB88-vdW and RPBE. TiF3 leaves as fast as its vapour pressure in the model allows at 375 to 400 °C in r²SCAN+rVV10; 325 to 350 °C in optB88-vdW. That rate is an upper bound, and the pressure can be several powers of ten off, so any etching, onset or end of growth there is unsure."}, {"member": "TiI4", "note": "None up to 923 K in rev-vdW-DF2, r²SCAN+rVV10, optB88-vdW and RPBE."}]}, {"quantity": "the lowest temperature at which one dose of the precursor by itself leaves a C atom a nm² in broken ligands, in K", "methods_and_checks": ["Our own mean-field simulations of thermal ALD on one face of the film, every 25 °C from 50 to 650 °C, with rate constants from plane-wave DFT: rev-vdW-DF2's structures and vibrations, and each functional's single points. The model has only the film's own surface and buries free carbon only where a quantity says so, so it can miss the decomposition that ends a real window. It assumes that by-products never return, so that an uphill cycle can run, that a dose of Si or B limits itself, and that just one layer of a compound film can react in a cycle, and mixes freely. It also assumes that H and a co-reactant's own species don't crowd the precursor's, though in DFT's layers they do. Many windows rest on that, so a note gives rev-vdW-DF2's value with shared crowding where it differs. Each cycle has its own list of steps, whose choice can change a carbon-bearing precursor's growth hundreds of times, and decide whether there is any. A full layer can jam, since a step's products need their whole size in it, which can give a false lack of growth. Growth can be very sensitive to those sizes: making one residue 7% smaller cut one cycle's a hundredfold, and giving fragments that differ only in H their own sizes, in place of one, moved some onsets by over 200 K, in several functionals alike. Growth counts as the film's where it's near its composition, the precursor doesn't go on depositing with its residues, and no one foreign solid stays favoured, with over one atom a nm² of its foreign elements on the face, through all the doses (in unlimited growth, the precursor's) of the last cycle, or of most of the last ones where they swing. One usually is after some dose, so a real film may be impure. Growth doesn't count as self-limited where a longer dose of the precursor, or of a co-reactant with Al or Zn, was found to raise the deposit steeply, to several layers. All four functionals put every checked deposition from a halide, a carbonyl or RuO4 too far uphill, by about half of its enthalpy's mean size, so a lack of growth, or etching, may be false even where they agree. This model missed our pass mark against published processes (70% of each outcome right, and temperatures within 50 K, better than guessing their median and 75% in order). So did an earlier version, whose cases guided its changes. It ran at its own doses, on flat faces, and is fitted to no case, but wasn't built blind to any. Growth counted, self-limited or not, at any temperature that the paper tried, unless one foreign solid stayed favoured. The figures are rev-vdW-DF2's. Its new cases are too few for a pass. Of 6 processes that grew the metal, it grew it in 3, but all of those are just old cases with one more dose. In 6 that grew an oxide or a nitride, it grew no metal, but nothing else either. For 7 precursors, its temperatures of decomposition were a mean 219 K from the published ones (42% of the absolute temperature; +162 K with its sign), or 120 K (23%; +40 K) if their carbon can become graphite, against 85 K for guessing their median. Many of the published ones are only upper bounds, and one is disputed. On the old cases, which are no test of the changes, it grew the metal in 19 of the 24 that did (RPBE in 4, and rev-vdW-DF2 in 2 if every adsorbate crowds every other), and wrongly in 3 of the 11 that didn't. It was off by 78 K (16%; +58 K) in 18 lowest reported temperatures of growth, against 47 K for guessing, and by 267 K (50%; +255 K) in 8 of decomposition, or 126 K (24%; +37 K) with graphite, against 86 K. Temperatures outside 50 to 650 °C count as those ends, and without graphite 9 of the 15 precursors didn't decompose below 650 °C. Most of the processes that grew the metal burn the ligands of Ru, Rh or Ir, and none confirms the model's growth from a chloride, or of a silicide or an aluminide. The model also missed our pass mark on published processes for Co, Cu, Ni, Pt, W and four nitrides, with no silicide or aluminide among them. They were listed beforehand, but the model was then changed after runs on closely related cycles, and a few weren't calculated. In rev-vdW-DF2 it grew the metal in 13 of 15 that did (7 if every adsorbate crowds every other, and 4 in RPBE), though two of those were only a Cu precursor's own decomposition. The count stayed at 13 until more of nitrogen's steps were added, which made it 14, but that came after these results had been seen, so the gain is no test. It grew the metal in just 2 of 12 more that had been set aside as poorer tests. It grew a conducting nitride in 2 of 10 that did, and only from 450 °C. Of 28 that gave an oxide, another nitride or nothing, it wrongly grew the conductor in 11 (4 with that crowding), and nothing in 14. With O₂ or O₃ as the only co-reactant, all 12 processes of Co, Cu, Ni and W really gave oxides, but it gave the metal in 7. It was off by a mean 122 K (23% of the absolute temperature; +89 K with its sign) in 11 lowest reported temperatures of growth, most of all on the nitrides, against 79 K for guessing their median. In 11 temperatures of decomposition, many only bounds and none on Cu or Ni, it was off by 264 K (51%; +264 K), or 135 K (26%; +84 K) with graphite, against 66 K. Those figures count as 650 °C the 2 that didn't grow below that, and the 7 that didn't decompose (1 with graphite)."], "members": [{"member": "Ti(C6H6)2", "note": "None up to 923 K in RPBE. Perhaps lower in rev-vdW-DF2, r²SCAN+rVV10 and optB88-vdW. The precursor's carbon has no sink in the model's main runs, so any that stays shuts the face, and limits the growth by assumption. A lack of deposition by the precursor alone, or a window's upper end, is therefore no sign that it's stable. In the other limit, if its carbon can also become graphite with no barrier, which may be too easy, the precursor alone first goes on depositing at 425 °C in rev-vdW-DF2.", "rev-vdW-DF2": 323.0, "r²SCAN+rVV10": 323.0, "optB88-vdW": 323.0}, {"member": "Ti(CH3)2Cp2", "note": "None up to 923 K in RPBE. Perhaps lower in rev-vdW-DF2, r²SCAN+rVV10 and optB88-vdW. The precursor's carbon has no sink in the model's main runs, so any that stays shuts the face, and limits the growth by assumption. A lack of deposition by the precursor alone, or a window's upper end, is therefore no sign that it's stable. In the other limit, if its carbon can also become graphite with no barrier, which may be too easy, the precursor alone first goes on depositing at 475 °C in rev-vdW-DF2.", "rev-vdW-DF2": 323.0, "r²SCAN+rVV10": 323.0, "optB88-vdW": 323.0}, {"member": "Ti(CH3)Cl3", "note": "None up to 923 K in RPBE. Perhaps lower in rev-vdW-DF2, r²SCAN+rVV10 and optB88-vdW. The precursor's carbon has no sink in the model's main runs, so any that stays shuts the face, and limits the growth by assumption. A lack of deposition by the precursor alone, or a window's upper end, is therefore no sign that it's stable. In the other limit, if its carbon can also become graphite with no barrier, which may be too easy, the precursor alone first goes on depositing at 200 °C in rev-vdW-DF2. Near or below the simulated amounts of C*, DFT's layers rebuild the face or react, so their saturation is unsure, and a real face may go on reacting.", "rev-vdW-DF2": 323.0, "r²SCAN+rVV10": 323.0, "optB88-vdW": 323.0}, {"member": "Ti(CH3CH(CH3)O)4", "note": "None up to 923 K in RPBE. With shared crowding, 398 K. The precursor's carbon has no sink in the model's main runs, so any that stays shuts the face, and limits the growth by assumption. A lack of deposition by the precursor alone, or a window's upper end, is therefore no sign that it's stable. In the other limit, if its carbon can also become graphite with no barrier, which may be too easy, the precursor alone first goes on depositing at 650 °C in rev-vdW-DF2. Near or below the simulated amounts of O*, DFT's layers rebuild the face or react, so their saturation is unsure, and a real face may go on reacting.", "rev-vdW-DF2": 373.0, "r²SCAN+rVV10": 398.0, "optB88-vdW": 398.0}, {"member": "Ti(N(CH3)2)2Cl2", "note": "None up to 923 K in RPBE. With shared crowding, 398 K. Any metal from the precursor by itself grows at this compound face's rates, though it would soon cover the face, so such growth may be false. The precursor's carbon has no sink in the model's main runs, so any that stays shuts the face, and limits the growth by assumption. A lack of deposition by the precursor alone, or a window's upper end, is therefore no sign that it's stable. Near or below the simulated amounts of C*, DFT's layers rebuild the face or react, so their saturation is unsure, and a real face may go on reacting.", "rev-vdW-DF2": 373.0, "r²SCAN+rVV10": 423.0, "optB88-vdW": 423.0}, {"member": "Ti(N(CH3)2)3Cp", "note": "None up to 923 K in RPBE. With shared crowding, 423 K. The precursor's carbon has no sink in the model's main runs, so any that stays shuts the face, and limits the growth by assumption. A lack of deposition by the precursor alone, or a window's upper end, is therefore no sign that it's stable. In the other limit, if its carbon can also become graphite with no barrier, which may be too easy, the precursor alone first goes on depositing at 575 °C in rev-vdW-DF2.", "rev-vdW-DF2": 398.0, "r²SCAN+rVV10": 423.0, "optB88-vdW": 423.0}, {"member": "Ti(N(CH3)2)4", "note": "None up to 923 K in RPBE. Perhaps lower in rev-vdW-DF2 and optB88-vdW. Any metal from the precursor by itself grows at this compound face's rates, though it would soon cover the face, so such growth may be false. The precursor's carbon has no sink in the model's main runs, so any that stays shuts the face, and limits the growth by assumption. A lack of deposition by the precursor alone, or a window's upper end, is therefore no sign that it's stable. In the other limit, if its carbon can also become graphite with no barrier, which may be too easy, the precursor alone first goes on depositing at 150 °C in rev-vdW-DF2. Near or below the simulated amounts of C*, DFT's layers rebuild the face or react, so their saturation is unsure, and a real face may go on reacting.", "rev-vdW-DF2": 323.0, "r²SCAN+rVV10": 348.0, "optB88-vdW": 323.0}, {"member": "TiCpCl3", "note": "None up to 923 K in RPBE. The precursor's carbon has no sink in the model's main runs, so any that stays shuts the face, and limits the growth by assumption. A lack of deposition by the precursor alone, or a window's upper end, is therefore no sign that it's stable. In the other limit, if its carbon can also become graphite with no barrier, which may be too easy, the precursor alone first goes on depositing at 475 °C in rev-vdW-DF2.", "rev-vdW-DF2": 623.0, "r²SCAN+rVV10": 648.0}]}, {"quantity": "the lowest temperature at which the precursor by itself goes on depositing if its carbon can also become graphite with no barrier, in K", "methods_and_checks": ["Our own mean-field simulations of thermal ALD on one face of the film, every 25 °C from 50 to 650 °C, with rate constants from plane-wave DFT: rev-vdW-DF2's structures and vibrations, and each functional's single points. The model has only the film's own surface and buries free carbon only where a quantity says so, so it can miss the decomposition that ends a real window. It assumes that by-products never return, so that an uphill cycle can run, that a dose of Si or B limits itself, and that just one layer of a compound film can react in a cycle, and mixes freely. It also assumes that H and a co-reactant's own species don't crowd the precursor's, though in DFT's layers they do. Many windows rest on that, so a note gives rev-vdW-DF2's value with shared crowding where it differs. Each cycle has its own list of steps, whose choice can change a carbon-bearing precursor's growth hundreds of times, and decide whether there is any. A full layer can jam, since a step's products need their whole size in it, which can give a false lack of growth. Growth can be very sensitive to those sizes: making one residue 7% smaller cut one cycle's a hundredfold, and giving fragments that differ only in H their own sizes, in place of one, moved some onsets by over 200 K, in several functionals alike. Growth counts as the film's where it's near its composition, the precursor doesn't go on depositing with its residues, and no one foreign solid stays favoured, with over one atom a nm² of its foreign elements on the face, through all the doses (in unlimited growth, the precursor's) of the last cycle, or of most of the last ones where they swing. One usually is after some dose, so a real film may be impure. Growth doesn't count as self-limited where a longer dose of the precursor, or of a co-reactant with Al or Zn, was found to raise the deposit steeply, to several layers. All four functionals put every checked deposition from a halide, a carbonyl or RuO4 too far uphill, by about half of its enthalpy's mean size, so a lack of growth, or etching, may be false even where they agree. This model missed our pass mark against published processes (70% of each outcome right, and temperatures within 50 K, better than guessing their median and 75% in order). So did an earlier version, whose cases guided its changes. It ran at its own doses, on flat faces, and is fitted to no case, but wasn't built blind to any. Growth counted, self-limited or not, at any temperature that the paper tried, unless one foreign solid stayed favoured. The figures are rev-vdW-DF2's. Its new cases are too few for a pass. Of 6 processes that grew the metal, it grew it in 3, but all of those are just old cases with one more dose. In 6 that grew an oxide or a nitride, it grew no metal, but nothing else either. For 7 precursors, its temperatures of decomposition were a mean 219 K from the published ones (42% of the absolute temperature; +162 K with its sign), or 120 K (23%; +40 K) if their carbon can become graphite, against 85 K for guessing their median. Many of the published ones are only upper bounds, and one is disputed. On the old cases, which are no test of the changes, it grew the metal in 19 of the 24 that did (RPBE in 4, and rev-vdW-DF2 in 2 if every adsorbate crowds every other), and wrongly in 3 of the 11 that didn't. It was off by 78 K (16%; +58 K) in 18 lowest reported temperatures of growth, against 47 K for guessing, and by 267 K (50%; +255 K) in 8 of decomposition, or 126 K (24%; +37 K) with graphite, against 86 K. Temperatures outside 50 to 650 °C count as those ends, and without graphite 9 of the 15 precursors didn't decompose below 650 °C. Most of the processes that grew the metal burn the ligands of Ru, Rh or Ir, and none confirms the model's growth from a chloride, or of a silicide or an aluminide. The model also missed our pass mark on published processes for Co, Cu, Ni, Pt, W and four nitrides, with no silicide or aluminide among them. They were listed beforehand, but the model was then changed after runs on closely related cycles, and a few weren't calculated. In rev-vdW-DF2 it grew the metal in 13 of 15 that did (7 if every adsorbate crowds every other, and 4 in RPBE), though two of those were only a Cu precursor's own decomposition. The count stayed at 13 until more of nitrogen's steps were added, which made it 14, but that came after these results had been seen, so the gain is no test. It grew the metal in just 2 of 12 more that had been set aside as poorer tests. It grew a conducting nitride in 2 of 10 that did, and only from 450 °C. Of 28 that gave an oxide, another nitride or nothing, it wrongly grew the conductor in 11 (4 with that crowding), and nothing in 14. With O₂ or O₃ as the only co-reactant, all 12 processes of Co, Cu, Ni and W really gave oxides, but it gave the metal in 7. It was off by a mean 122 K (23% of the absolute temperature; +89 K with its sign) in 11 lowest reported temperatures of growth, most of all on the nitrides, against 79 K for guessing their median. In 11 temperatures of decomposition, many only bounds and none on Cu or Ni, it was off by 264 K (51%; +264 K), or 135 K (26%; +84 K) with graphite, against 66 K. Those figures count as 650 °C the 2 that didn't grow below that, and the 7 that didn't decompose (1 with graphite)."], "members": [{"member": "Ti(C6H6)2", "note": "No temperature can be given in RPBE. The precursor's carbon has no sink in the model's main runs, so any that stays shuts the face, and limits the growth by assumption. A lack of deposition by the precursor alone, or a window's upper end, is therefore no sign that it's stable. In the other limit, if its carbon can also become graphite with no barrier, which may be too easy, the precursor alone first goes on depositing at 425 °C in rev-vdW-DF2.", "rev-vdW-DF2": 698.0, "r²SCAN+rVV10": 748.0, "optB88-vdW": 723.0}, {"member": "Ti(CH3)2Cp2", "note": "No temperature can be given in RPBE. The precursor's carbon has no sink in the model's main runs, so any that stays shuts the face, and limits the growth by assumption. A lack of deposition by the precursor alone, or a window's upper end, is therefore no sign that it's stable. In the other limit, if its carbon can also become graphite with no barrier, which may be too easy, the precursor alone first goes on depositing at 475 °C in rev-vdW-DF2.", "rev-vdW-DF2": 748.0, "r²SCAN+rVV10": 748.0, "optB88-vdW": 723.0}, {"member": "Ti(CH3)Cl3", "note": "No temperature can be given in RPBE. The precursor's carbon has no sink in the model's main runs, so any that stays shuts the face, and limits the growth by assumption. A lack of deposition by the precursor alone, or a window's upper end, is therefore no sign that it's stable. In the other limit, if its carbon can also become graphite with no barrier, which may be too easy, the precursor alone first goes on depositing at 200 °C in rev-vdW-DF2. Near or below the simulated amounts of C*, DFT's layers rebuild the face or react, so their saturation is unsure, and a real face may go on reacting."}, {"member": "Ti(CH3CH(CH3)O)4", "note": "No temperature can be given in r²SCAN+rVV10, optB88-vdW and RPBE. With shared crowding, none. The precursor's carbon has no sink in the model's main runs, so any that stays shuts the face, and limits the growth by assumption. A lack of deposition by the precursor alone, or a window's upper end, is therefore no sign that it's stable. In the other limit, if its carbon can also become graphite with no barrier, which may be too easy, the precursor alone first goes on depositing at 650 °C in rev-vdW-DF2. Near or below the simulated amounts of O*, DFT's layers rebuild the face or react, so their saturation is unsure, and a real face may go on reacting.", "rev-vdW-DF2": 923.0}, {"member": "Ti(N(CH3)2)2Cl2", "note": "No temperature can be given in RPBE. Any metal from the precursor by itself grows at this compound face's rates, though it would soon cover the face, so such growth may be false. The precursor's carbon has no sink in the model's main runs, so any that stays shuts the face, and limits the growth by assumption. A lack of deposition by the precursor alone, or a window's upper end, is therefore no sign that it's stable. Near or below the simulated amounts of C*, DFT's layers rebuild the face or react, so their saturation is unsure, and a real face may go on reacting.", "rev-vdW-DF2": 498.0, "optB88-vdW": 498.0}, {"member": "Ti(N(CH3)2)3Cp", "note": "No temperature can be given in RPBE. With shared crowding, none. The precursor's carbon has no sink in the model's main runs, so any that stays shuts the face, and limits the growth by assumption. A lack of deposition by the precursor alone, or a window's upper end, is therefore no sign that it's stable. In the other limit, if its carbon can also become graphite with no barrier, which may be too easy, the precursor alone first goes on depositing at 575 °C in rev-vdW-DF2.", "rev-vdW-DF2": 848.0, "r²SCAN+rVV10": 773.0, "optB88-vdW": 723.0}, {"member": "Ti(N(CH3)2)4", "note": "No temperature can be given in RPBE. Any metal from the precursor by itself grows at this compound face's rates, though it would soon cover the face, so such growth may be false. The precursor's carbon has no sink in the model's main runs, so any that stays shuts the face, and limits the growth by assumption. A lack of deposition by the precursor alone, or a window's upper end, is therefore no sign that it's stable. In the other limit, if its carbon can also become graphite with no barrier, which may be too easy, the precursor alone first goes on depositing at 150 °C in rev-vdW-DF2. Near or below the simulated amounts of C*, DFT's layers rebuild the face or react, so their saturation is unsure, and a real face may go on reacting.", "rev-vdW-DF2": 423.0, "r²SCAN+rVV10": 448.0, "optB88-vdW": 423.0}, {"member": "TiCpCl3", "note": "No temperature can be given in RPBE. With shared crowding, 923 K. The precursor's carbon has no sink in the model's main runs, so any that stays shuts the face, and limits the growth by assumption. A lack of deposition by the precursor alone, or a window's upper end, is therefore no sign that it's stable. In the other limit, if its carbon can also become graphite with no barrier, which may be too easy, the precursor alone first goes on depositing at 475 °C in rev-vdW-DF2.", "rev-vdW-DF2": 748.0, "r²SCAN+rVV10": 773.0, "optB88-vdW": 723.0}]}, {"quantity": "the width of the film's window of self-limited growth up to 400 °C, in K (25 for each temperature in it)", "methods_and_checks": ["Our own mean-field simulations of thermal ALD on one face of the film, every 25 °C from 50 to 650 °C, with rate constants from plane-wave DFT: rev-vdW-DF2's structures and vibrations, and each functional's single points. The model has only the film's own surface and buries free carbon only where a quantity says so, so it can miss the decomposition that ends a real window. It assumes that by-products never return, so that an uphill cycle can run, that a dose of Si or B limits itself, and that just one layer of a compound film can react in a cycle, and mixes freely. It also assumes that H and a co-reactant's own species don't crowd the precursor's, though in DFT's layers they do. Many windows rest on that, so a note gives rev-vdW-DF2's value with shared crowding where it differs. Each cycle has its own list of steps, whose choice can change a carbon-bearing precursor's growth hundreds of times, and decide whether there is any. A full layer can jam, since a step's products need their whole size in it, which can give a false lack of growth. Growth can be very sensitive to those sizes: making one residue 7% smaller cut one cycle's a hundredfold, and giving fragments that differ only in H their own sizes, in place of one, moved some onsets by over 200 K, in several functionals alike. Growth counts as the film's where it's near its composition, the precursor doesn't go on depositing with its residues, and no one foreign solid stays favoured, with over one atom a nm² of its foreign elements on the face, through all the doses (in unlimited growth, the precursor's) of the last cycle, or of most of the last ones where they swing. One usually is after some dose, so a real film may be impure. Growth doesn't count as self-limited where a longer dose of the precursor, or of a co-reactant with Al or Zn, was found to raise the deposit steeply, to several layers. All four functionals put every checked deposition from a halide, a carbonyl or RuO4 too far uphill, by about half of its enthalpy's mean size, so a lack of growth, or etching, may be false even where they agree. This model missed our pass mark against published processes (70% of each outcome right, and temperatures within 50 K, better than guessing their median and 75% in order). So did an earlier version, whose cases guided its changes. It ran at its own doses, on flat faces, and is fitted to no case, but wasn't built blind to any. Growth counted, self-limited or not, at any temperature that the paper tried, unless one foreign solid stayed favoured. The figures are rev-vdW-DF2's. Its new cases are too few for a pass. Of 6 processes that grew the metal, it grew it in 3, but all of those are just old cases with one more dose. In 6 that grew an oxide or a nitride, it grew no metal, but nothing else either. For 7 precursors, its temperatures of decomposition were a mean 219 K from the published ones (42% of the absolute temperature; +162 K with its sign), or 120 K (23%; +40 K) if their carbon can become graphite, against 85 K for guessing their median. Many of the published ones are only upper bounds, and one is disputed. On the old cases, which are no test of the changes, it grew the metal in 19 of the 24 that did (RPBE in 4, and rev-vdW-DF2 in 2 if every adsorbate crowds every other), and wrongly in 3 of the 11 that didn't. It was off by 78 K (16%; +58 K) in 18 lowest reported temperatures of growth, against 47 K for guessing, and by 267 K (50%; +255 K) in 8 of decomposition, or 126 K (24%; +37 K) with graphite, against 86 K. Temperatures outside 50 to 650 °C count as those ends, and without graphite 9 of the 15 precursors didn't decompose below 650 °C. Most of the processes that grew the metal burn the ligands of Ru, Rh or Ir, and none confirms the model's growth from a chloride, or of a silicide or an aluminide. The model also missed our pass mark on published processes for Co, Cu, Ni, Pt, W and four nitrides, with no silicide or aluminide among them. They were listed beforehand, but the model was then changed after runs on closely related cycles, and a few weren't calculated. In rev-vdW-DF2 it grew the metal in 13 of 15 that did (7 if every adsorbate crowds every other, and 4 in RPBE), though two of those were only a Cu precursor's own decomposition. The count stayed at 13 until more of nitrogen's steps were added, which made it 14, but that came after these results had been seen, so the gain is no test. It grew the metal in just 2 of 12 more that had been set aside as poorer tests. It grew a conducting nitride in 2 of 10 that did, and only from 450 °C. Of 28 that gave an oxide, another nitride or nothing, it wrongly grew the conductor in 11 (4 with that crowding), and nothing in 14. With O₂ or O₃ as the only co-reactant, all 12 processes of Co, Cu, Ni and W really gave oxides, but it gave the metal in 7. It was off by a mean 122 K (23% of the absolute temperature; +89 K with its sign) in 11 lowest reported temperatures of growth, most of all on the nitrides, against 79 K for guessing their median. In 11 temperatures of decomposition, many only bounds and none on Cu or Ni, it was off by 264 K (51%; +264 K), or 135 K (26%; +84 K) with graphite, against 66 K. Those figures count as 650 °C the 2 that didn't grow below that, and the 7 that didn't decompose (1 with graphite)."], "members": [{"member": "Ti(C6H6)2", "note": "The precursor's carbon has no sink in the model's main runs, so any that stays shuts the face, and limits the growth by assumption. A lack of deposition by the precursor alone, or a window's upper end, is therefore no sign that it's stable. In the other limit, if its carbon can also become graphite with no barrier, which may be too easy, the precursor alone first goes on depositing at 425 °C in rev-vdW-DF2. Near or below the simulated amounts of Si*, DFT's layers rebuild the face or react, so their saturation is unsure, and a real face may go on reacting.", "rev-vdW-DF2": 0.0, "r²SCAN+rVV10": 0.0, "optB88-vdW": 0.0, "RPBE": 0.0}, {"member": "Ti(CH3)2Cp2", "note": "The precursor's carbon has no sink in the model's main runs, so any that stays shuts the face, and limits the growth by assumption. A lack of deposition by the precursor alone, or a window's upper end, is therefore no sign that it's stable. In the other limit, if its carbon can also become graphite with no barrier, which may be too easy, the precursor alone first goes on depositing at 475 °C in rev-vdW-DF2. Near or below the simulated amounts of Si*, DFT's layers rebuild the face or react, so their saturation is unsure, and a real face may go on reacting.", "rev-vdW-DF2": 0.0, "r²SCAN+rVV10": 0.0, "optB88-vdW": 0.0, "RPBE": 0.0}, {"member": "Ti(CH3)Cl3", "note": "The precursor's carbon has no sink in the model's main runs, so any that stays shuts the face, and limits the growth by assumption. A lack of deposition by the precursor alone, or a window's upper end, is therefore no sign that it's stable. In the other limit, if its carbon can also become graphite with no barrier, which may be too easy, the precursor alone first goes on depositing at 200 °C in rev-vdW-DF2. Near or below the simulated amounts of C* and Si*, DFT's layers rebuild the face or react, so their saturation is unsure, and a real face may go on reacting.", "rev-vdW-DF2": 0.0, "r²SCAN+rVV10": 0.0, "optB88-vdW": 0.0, "RPBE": 0.0}, {"member": "Ti(CH3CH(CH3)O)4", "note": "The precursor's carbon has no sink in the model's main runs, so any that stays shuts the face, and limits the growth by assumption. A lack of deposition by the precursor alone, or a window's upper end, is therefore no sign that it's stable. In the other limit, if its carbon can also become graphite with no barrier, which may be too easy, the precursor alone first goes on depositing at 650 °C in rev-vdW-DF2. Near or below the simulated amounts of O* and Si*, DFT's layers rebuild the face or react, so their saturation is unsure, and a real face may go on reacting.", "rev-vdW-DF2": 0.0, "r²SCAN+rVV10": 0.0, "optB88-vdW": 0.0, "RPBE": 0.0}, {"member": "Ti(N(CH3)2)2Cl2", "note": "Any metal from the precursor by itself grows at this compound face's rates, though it would soon cover the face, so such growth may be false. The precursor's carbon has no sink in the model's main runs, so any that stays shuts the face, and limits the growth by assumption. A lack of deposition by the precursor alone, or a window's upper end, is therefore no sign that it's stable. Near or below the simulated amounts of C* and Si*, DFT's layers rebuild the face or react, so their saturation is unsure, and a real face may go on reacting.", "rev-vdW-DF2": 0.0, "r²SCAN+rVV10": 0.0, "optB88-vdW": 0.0, "RPBE": 0.0}, {"member": "Ti(N(CH3)2)3Cp", "note": "The precursor's carbon has no sink in the model's main runs, so any that stays shuts the face, and limits the growth by assumption. A lack of deposition by the precursor alone, or a window's upper end, is therefore no sign that it's stable. In the other limit, if its carbon can also become graphite with no barrier, which may be too easy, the precursor alone first goes on depositing at 575 °C in rev-vdW-DF2. Near or below the simulated amounts of Si*, DFT's layers rebuild the face or react, so their saturation is unsure, and a real face may go on reacting.", "rev-vdW-DF2": 0.0, "r²SCAN+rVV10": 0.0, "optB88-vdW": 0.0, "RPBE": 0.0}, {"member": "Ti(N(CH3)2)4", "note": "Any metal from the precursor by itself grows at this compound face's rates, though it would soon cover the face, so such growth may be false. The precursor's carbon has no sink in the model's main runs, so any that stays shuts the face, and limits the growth by assumption. A lack of deposition by the precursor alone, or a window's upper end, is therefore no sign that it's stable. In the other limit, if its carbon can also become graphite with no barrier, which may be too easy, the precursor alone first goes on depositing at 150 °C in rev-vdW-DF2. Near or below the simulated amounts of C* and Si*, DFT's layers rebuild the face or react, so their saturation is unsure, and a real face may go on reacting.", "rev-vdW-DF2": 0.0, "r²SCAN+rVV10": 0.0, "optB88-vdW": 0.0, "RPBE": 0.0}, {"member": "TiBr4", "note": "With shared crowding, 0 K. Up to 400 °C the film is etched as TiBr3 in only some functionals (400 °C in r²SCAN+rVV10), so that may be their error. Near or below the simulated amounts of Si*, DFT's layers rebuild the face or react, so their saturation is unsure, and a real face may go on reacting.", "r²SCAN+rVV10": 0.0, "optB88-vdW": 0.0, "RPBE": 0.0}, {"member": "TiCl4", "note": "With shared crowding, 0 K. Up to 400 °C the film is etched as TiCl3 in only some functionals (400 °C in r²SCAN+rVV10), so that may be their error. Near or below the simulated amounts of Si*, DFT's layers rebuild the face or react, so their saturation is unsure, and a real face may go on reacting.", "r²SCAN+rVV10": 0.0, "optB88-vdW": 0.0, "RPBE": 0.0}, {"member": "TiCpCl3", "note": "The precursor's carbon has no sink in the model's main runs, so any that stays shuts the face, and limits the growth by assumption. A lack of deposition by the precursor alone, or a window's upper end, is therefore no sign that it's stable. In the other limit, if its carbon can also become graphite with no barrier, which may be too easy, the precursor alone first goes on depositing at 475 °C in rev-vdW-DF2. Near or below the simulated amounts of Si*, DFT's layers rebuild the face or react, so their saturation is unsure, and a real face may go on reacting.", "rev-vdW-DF2": 0.0, "r²SCAN+rVV10": 0.0, "optB88-vdW": 0.0, "RPBE": 0.0}, {"member": "TiF4", "note": "With shared crowding, 0 K. TiF3 leaves as fast as its vapour pressure in the model allows at 375 to 425 °C in r²SCAN+rVV10; 325 to 350 °C in optB88-vdW. That rate is an upper bound, and the pressure can be several powers of ten off, so any etching, onset or end of growth there is unsure. In rev-vdW-DF2 at 350 to 400 °C a dose converts or removes nearly all of the main solid in the one layer within reach, so with a deeper reach it might go on. Near or below the simulated amounts of Si*, DFT's layers rebuild the face or react, so their saturation is unsure, and a real face may go on reacting.", "rev-vdW-DF2": 150.0, "RPBE": 0.0}, {"member": "TiI4", "note": "With shared crowding, 0 K. Near or below the simulated amounts of Si*, DFT's layers rebuild the face or react, so their saturation is unsure, and a real face may go on reacting.", "rev-vdW-DF2": 125.0, "r²SCAN+rVV10": 0.0, "RPBE": 0.0}]}]}